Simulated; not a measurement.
{"material": "C2/c Bi₂Ti₄O₁₁(100) on P-3m1 Ge₂Sb₂Te₅(0001)", "family": "junctions of semiconductors and insulators", "design": {"substrate": "Ge2Sb2Te5", "film": "Bi2Ti4O11", "fit": 1}, "method": "One abrupt interface between two stoichiometric slabs in vacuum, at 0 K, with the film strained to the substrate. Indices are on the axes of each space group's standard setting. Each crystal was relaxed beforehand in r²SCAN+rVV10 in VASP. The learned potential PET-MAD ranked its faces and endings, and with D3 chose the arrangement, and but for magnetic metals and some other magnets set the film's thinning and inner displacements and each slab's far face, which DFT holds as they are. r²SCAN+rVV10 in our DFT code (PAW, 480 eV, dipole correction) relaxed up to 6 Å on each side of the interface, and the same atoms of each slab alone, for up to three pairs of endings. The values are those of the pair with the highest work of separation less the cost of its two cuts, which is the potential's less what the bare slabs gain in DFT. Band edges are those of the unstrained bulk crystals in HSE06, plus any spin–orbit shift from r²SCAN in VASP, lined up by the atoms' potentials in each slab's middle, and followed to the interface along any field there.", "check_against_measurements": {"summary": "The valence offsets were compared with published measurements on 103 pairs, whatever face was measured, and the conduction offsets on 40, many of them derived from measured gaps. They were 0.91 and 0.93 eV off (root mean square). Half of the valence offsets were within 0.38 eV, but 19 missed by over 1 eV, and the worst by 3.9 eV. Sorted afterwards, those with a face that is said to be made neutral by a partly filled plane, or with a warning of a field, did no better than predicting no change, and those with a gap of over 6 eV were about 1.2 eV off. The work and the dipole are unchecked. About a fifth of the library was added after this comparison: most of its magnets, ordered alloys and semimetals, every crystal of over 24 atoms, and those with Pr, Nd or a noble gas.", "properties": {"valence offset": {"bar": "missed, with a mean error in a change of 0.92 eV, against a bar of 0.35 and 1.76 for predicting no change", "least_change_taken_as_resolved": "0.95 eV"}, "conduction offset": {"bar": "missed, with a mean error in a change of 0.70 eV, against a bar of 0.35 and 1.42 for predicting no change", "least_change_taken_as_resolved": "0.95 eV"}}}, "known_limit": "Our DFT code often warns that a k-mesh, which is shifted off Γ, lacks the crystal's symmetry. For 107 bulk crystals with that warning, the HSE06 gaps were within 0.1 eV of VASP's. Its effect on the slabs is untested.", "warnings": ["Spin–orbit coupling may close or invert Ge₂Sb₂Te₅'s gap, which these edges don't allow for, so they may be out by a few tenths of an eV.", "Ge₂Sb₂Te₅ is a small ordered cell, which stands for a crystal whose mixed atoms are usually disordered. Its gap and band edges may differ from a random one's by a few tenths of an eV.", "Only those faces of Bi₂Ti₄O₁₁ that have small cells were tried, so it may have one of lower energy.", "Nothing tests how far the two crystals would react in time, or whether this interface could be grown. Other faces, endings or oxygen contents can give very different values."], "caution": "Some of these results are doubtful; see the notes after them.", "substrate": {"formula": "Ge2Sb2Te5", "space_group": "P-3m1", "lattice_lengths_A": [4.243, 4.243, 17.33], "face": "(0001)", "cells_in_the_ending": 1, "outer_planes_before_relaxing": "Te, Sb at 1.7 Å", "on_the_relaxed_bare_face": "each element's outermost atom lies at a depth of 0.0 Å for Te, 1.7 Å for Sb and 5.4 Å for Ge", "hse06_gap_eV": 0.33, "r2scan_rvv10_gap_without_spin_orbit_coupling_eV": 0.37, "spin_orbit_coupling_included": true, "bare_ionisation_energy_eV": 4.66, "bare_electron_affinity_eV": 4.33}, "film": {"formula": "Bi2Ti4O11", "space_group": "C2/c", "lattice_lengths_A": [14.6, 3.801, 14.941], "face": "(100)", "cells_in_the_ending": 1, "outer_planes_before_relaxing": "BiO, O at 0.8 Å, O at 1.3 Å, BiO at 2.1 Å (the cut goes through a plane of Bi₂O₂, and leaves it partly filled, with BiO)", "on_the_relaxed_bare_face": "each element's outermost atom lies at a depth of 0.0 Å for O, 0.1 Å for Bi and 2.5 Å for Ti", "note": "The lattice lengths are the unstrained crystal's, and the bare levels the strained film's.", "hse06_gap_eV": 3.56, "r2scan_rvv10_gap_without_spin_orbit_coupling_eV": 2.52, "spin_orbit_coupling_included": true, "bare_ionisation_energy_eV": 6.97, "bare_electron_affinity_eV": 3.41}, "fit": "2 cells of Bi₂Ti₄O₁₁(100) on 7 of Ge₂Sb₂Te₅(0001), with [010] along [1-100], in 109.2 Å² and 330 atoms; the film is strained by −0.6% and −3.3% in the plane and +2.1% along its normal", "values": {"valence_offset_eV": -2.24, "conduction_offset_eV": 0.99, "work_of_separation_J_per_m2": 0.18, "shortest_distance_across_A": 3.11, "interface_dipole_eV": 0.07, "alignment": "straddling (type I), with the lower conduction edge in Ge₂Sb₂Te₅ and the higher valence edge in Ge₂Sb₂Te₅"}, "standard_errors": {}, "definitions": {"valence_offset_eV": "The film's valence edge less the substrate's.", "conduction_offset_eV": "The film's conduction edge less the substrate's.", "work_of_separation_J_per_m2": "The energy to part the interface into two relaxed slabs, with the film still strained.", "shortest_distance_across_A": "The shortest distance between an atom of the substrate and one of the film.", "interface_dipole_eV": "How far joining raises the film's levels against the substrate's, from where a common vacuum level puts them."}, "search": ["the learned potential PET-MAD, with D3's dispersion, relaxed 32 placings, and has a work of separation of 0.19 J/m² for this one", "Ge₂Sb₂Te₅ ends, before relaxing and in one cell of its face, in Te, Sb at 1.7 Å", "Bi₂Ti₄O₁₁ ends, before relaxing and in one cell of its face, in BiO, O at 0.8 Å, O at 1.3 Å, BiO at 2.1 Å (the cut goes through a plane of Bi₂O₂, and leaves it partly filled, with BiO)"], "other_endings": [], "bonding": "shortest distance across 3.11 Å (O–Te, the film's atom first); contacts within 1.17 times their covalent radii and 0.7 Å of both atoms' shortest: none", "structure": {"cell_A": [[0.0, 7.35, 0.0], [-14.851, -3.675, 0.0], [0.0, 0.0, 71.68]], "symbols": "Te Sb Te Ge Te Ge Te Sb Te Te Sb Te Ge Te Ge Te Sb Te Te Sb Te Ge Te Ge Te Sb Te Te Sb Te Ge Te Ge Te Sb Te Te Sb Te Ge Te Ge Te Sb Te Te Sb Te Ge Te Ge Te Sb Te Te Sb Te Ge Te Ge Te Sb Te Te Sb Te Ge Te Ge Te Sb Te Te Sb Te Ge Te Ge Te Sb Te Te Sb Te Ge Te Ge Te Sb Te Te Sb Te Ge Te Ge Te Sb Te Te Sb Te Ge Te Ge Te Sb Te Te Sb Te Ge Te Ge Te Sb Te Te Sb Te Ge Te Ge Te Sb Te Bi O O O O Bi Ti Ti O O O O Ti Ti O O O O O O Ti Ti O O O O Ti Ti Bi Bi O O O O O O O O Bi Bi Ti Ti O O O O Ti Ti O O O O O O Ti Ti O O O O Ti Ti Bi Bi O O O O O O O O Bi Bi Ti Ti O O O O Ti Ti O O O O O O Ti Ti O O O O Ti Ti Bi O O O O Bi Bi O O O O Bi Ti Ti O O O O Ti Ti O O O O O O Ti Ti O O O O Ti Ti Bi Bi O O O O O O O O Bi Bi Ti Ti O O O O Ti Ti O O O O O O Ti Ti O O O O Ti Ti Bi Bi O O O O O O O O Bi Bi Ti Ti O O O O Ti Ti O O O O O O Ti Ti O O O O Ti Ti Bi O O O O Bi", "substrate_atoms": 126, "positions_from_the_learned_potential_A": [[-10.6, 1.23, 6.6], [-12.72, 0.0, 8.31], [-12.73, 2.45, 10.33], [-10.61, 1.22, 11.99], [-12.73, -0.0, 13.7], [-12.73, 2.45, 15.42], [-10.61, 1.22, 17.08], [-12.73, -0.0, 19.11], [-12.73, 2.45, 20.81], [-10.61, 1.22, 23.92], [-12.73, -0.0, 25.63], [-12.73, 2.45, 27.66], [-10.61, 1.22, 29.32], [-12.73, -0.0, 31.03], [-12.73, 2.45, 32.75], [-10.6, 1.24, 34.42], [-12.68, 0.03, 36.43], [-12.69, 2.48, 38.15], [-6.36, 1.23, 6.6], [-8.48, 0.0, 8.31], [-8.48, 2.45, 10.33], [-6.36, 1.22, 11.99], [-8.49, -0.0, 13.7], [-8.49, 2.45, 15.42], [-6.36, 1.22, 17.08], [-8.49, -0.0, 19.11], [-8.49, 2.45, 20.81], [-6.36, 1.22, 23.92], [-8.49, -0.0, 25.63], [-8.49, 2.45, 27.66], [-6.36, 1.22, 29.32], [-8.49, -0.0, 31.03], [-8.49, 2.45, 32.75], [-6.37, 1.23, 34.42], [-8.51, -0.01, 36.47], [-8.5, 2.46, 38.17], [-8.48, 4.9, 6.6], [-10.6, 3.68, 8.31], [-10.61, -1.22, 10.33], [-8.49, 4.9, 11.99], [-10.61, 3.67, 13.7], [-10.61, -1.22, 15.42], [-8.49, 4.9, 17.08], [-10.61, 3.67, 19.11], [-10.61, -1.22, 20.81], [-8.49, 4.9, 23.92], [-10.61, 3.67, 25.63], [-10.61, -1.22, 27.66], [-8.49, 4.9, 29.32], [-10.61, 3.67, 31.03], [-10.61, -1.22, 32.75], [-8.47, 4.92, 34.41], [-10.63, 3.69, 36.47], [-10.63, -1.21, 38.18], [-2.12, 1.23, 6.6], [-4.24, 0.0, 8.31], [-4.24, 2.45, 10.33], [-2.12, 1.22, 11.99], [-4.24, -0.0, 13.7], [-4.24, 2.45, 15.42], [-2.12, 1.22, 17.08], [-4.24, -0.0, 19.11], [-4.24, 2.45, 20.81], [-2.12, 1.22, 23.92], [-4.24, -0.0, 25.63], [-4.24, 2.45, 27.66], [-2.12, 1.22, 29.32], [-4.24, -0.0, 31.03], [-4.24, 2.45, 32.75], [-2.12, 1.21, 34.4], [-4.28, 0.0, 36.43], [-4.23, 2.45, 38.15], [-4.24, 4.9, 6.6], [-6.36, 3.68, 8.31], [-6.36, -1.22, 10.33], [-4.24, 4.9, 11.99], [-6.36, 3.67, 13.7], [-6.36, -1.22, 15.42], [-4.24, 4.9, 17.08], [-6.36, 3.67, 19.11], [-6.36, -1.22, 20.81], [-4.24, 4.9, 23.92], [-6.36, 3.67, 25.63], [-6.36, -1.22, 27.66], [-4.24, 4.9, 29.32], [-6.36, 3.67, 31.03], [-6.36, -1.22, 32.75], [-4.27, 4.92, 34.39], [-6.38, 3.66, 36.46], [-6.38, -1.22, 38.16], [-12.73, -2.45, 6.6], [-14.85, -3.67, 8.31], [-14.85, -1.22, 10.33], [-12.73, -2.45, 11.99], [0.0, 0.0, 13.7], [0.0, 2.45, 15.42], [-12.73, -2.45, 17.08], [0.0, 0.0, 19.11], [0.0, 2.45, 20.81], [-12.73, -2.45, 23.92], [0.0, 0.0, 25.63], [0.0, 2.45, 27.66], [-12.73, -2.45, 29.32], [0.0, 0.0, 31.03], [0.0, 2.45, 32.75], [-12.72, -2.43, 34.41], [-14.83, 3.61, 36.39], [-0.04, 2.47, 38.02], [-14.85, 1.23, 6.6], [-2.12, 3.68, 8.31], [-2.12, 6.13, 10.33], [0.0, 4.9, 11.99], [-2.12, 3.67, 13.7], [-2.12, 6.12, 15.42], [0.0, 4.9, 17.08], [-2.12, 3.67, 19.11], [-2.12, 6.12, 20.81], [0.0, 4.9, 23.92], [-2.12, 3.67, 25.63], [-2.12, 6.12, 27.66], [0.0, 4.9, 29.32], [-2.12, 3.67, 31.03], [-2.12, 6.12, 32.75], [-0.0, 4.9, 34.4], [-2.14, 3.63, 36.38], [-2.14, 6.09, 38.06], [-3.95, 2.16, 64.98], [-5.37, 3.87, 65.08], [-2.5, 3.82, 64.27], [-7.87, 2.02, 63.83], [-4.91, 2.03, 63.09], [-6.42, 3.92, 63.24], [-9.23, 2.03, 62.61], [-2.02, 0.17, 62.52], [-2.26, 5.68, 62.27], [-9.77, 3.86, 62.72], [-11.18, 2.02, 61.75], [-3.7, 3.85, 61.53], [-3.92, 2.01, 61.12], [-11.27, 3.86, 61.18], [-8.24, 2.02, 61.14], [-0.46, 0.17, 61.53], [-5.62, 1.98, 60.44], [-12.88, 3.87, 60.35], [-10.3, 3.86, 59.7], [-3.09, 2.01, 59.53], [-14.65, -3.5, 59.87], [-7.22, 2.02, 59.61], [-7.38, 3.85, 59.19], [-0.06, 5.69, 59.38], [-1.42, 0.18, 58.37], [-8.84, 2.01, 58.37], [-9.17, 3.84, 58.22], [-1.74, 5.71, 58.22], [-4.67, 3.99, 57.8], [-12.1, 1.9, 57.79], [-13.51, 3.82, 57.68], [-6.09, 2.03, 57.68], [-10.68, 3.85, 57.01], [-3.25, 1.97, 57.0], [-8.2, 3.83, 56.42], [-0.78, 5.71, 56.42], [-5.38, 3.87, 55.74], [-12.8, 1.98, 55.73], [-14.22, 3.72, 55.62], [-6.8, 2.14, 55.63], [-9.72, 3.84, 55.2], [-2.3, 5.65, 55.2], [-2.61, 3.83, 55.05], [-10.04, 2.0, 55.06], [-11.5, 3.83, 54.19], [-4.07, 1.99, 54.19], [-4.25, 3.83, 53.75], [-11.68, 1.99, 53.76], [-8.49, 3.85, 53.8], [-1.06, 5.69, 53.8], [-5.92, 3.78, 52.98], [-13.35, 2.04, 52.99], [-10.79, 2.0, 52.19], [-3.36, 3.83, 52.18], [-0.18, 5.7, 52.23], [-7.6, 3.86, 52.23], [-7.78, 2.02, 51.79], [-0.35, 0.18, 51.78], [-1.81, 5.7, 50.93], [-9.23, 3.84, 50.93], [-9.56, 2.01, 50.78], [-2.13, 0.2, 50.77], [-5.06, 2.15, 50.35], [-12.49, 3.73, 50.35], [-13.9, 1.98, 50.23], [-6.48, 3.87, 50.24], [-11.07, 2.02, 49.56], [-3.64, 3.81, 49.56], [-8.6, 1.99, 48.98], [-1.17, 0.2, 48.98], [-5.77, 2.03, 48.29], [-13.19, 3.82, 48.29], [-14.61, 1.88, 48.18], [-7.19, 3.97, 48.18], [-10.11, 2.01, 47.76], [-2.69, 3.81, 47.76], [-3.02, 1.99, 47.52], [-10.41, 3.84, 47.65], [-11.89, 2.0, 46.8], [-4.44, 3.84, 46.67], [-4.64, 2.02, 46.12], [-12.04, 3.83, 46.36], [-8.99, 1.99, 46.27], [-1.28, 0.19, 46.49], [-6.41, 1.96, 45.63], [-13.64, 3.85, 45.53], [-11.05, 3.82, 44.81], [-3.97, 2.13, 44.46], [-0.51, 0.16, 44.89], [-8.02, 1.99, 44.8], [-8.1, 3.83, 44.21], [-0.77, 5.67, 44.5], [-2.24, 0.16, 43.89], [-9.53, 1.99, 43.24], [-10.04, 3.83, 43.35], [-2.43, 5.69, 43.49], [-12.85, 2.0, 42.72], [-14.37, 3.79, 42.88], [-11.37, 3.88, 42.09], [-2.02, 5.92, 41.73], [-13.95, 1.85, 40.92], [-0.6, 0.17, 41.02], [-3.95, 5.84, 64.98], [-5.37, 0.19, 65.08], [-2.5, 0.15, 64.27], [-7.87, -1.66, 63.83], [-4.91, 5.71, 63.09], [-6.42, 0.25, 63.24], [-9.23, -1.65, 62.61], [-2.02, 3.84, 62.52], [-2.26, 2.01, 62.27], [-9.77, 0.19, 62.72], [-11.18, -1.65, 61.75], [-3.7, 0.17, 61.53], [-3.92, 5.69, 61.12], [-11.27, 0.18, 61.18], [-8.24, -1.66, 61.14], [-0.46, 3.84, 61.53], [-5.62, 5.65, 60.44], [-12.88, 0.19, 60.35], [-10.3, 0.18, 59.7], [-3.09, 5.69, 59.53], [-14.65, 0.17, 59.87], [-7.22, -1.66, 59.61], [-7.38, 0.18, 59.19], [-0.06, 2.01, 59.38], [-1.42, 3.86, 58.37], [-8.84, -1.67, 58.37], [-9.17, 0.17, 58.22], [-1.74, 2.04, 58.22], [-4.67, 0.31, 57.8], [-12.1, -1.78, 57.79], [-13.51, 0.14, 57.68], [-6.09, 5.71, 57.68], [-10.68, 0.18, 57.01], [-3.25, 5.65, 57.0], [-8.2, 0.15, 56.42], [-0.78, 2.03, 56.42], [-5.38, 0.2, 55.74], [-12.8, -1.69, 55.73], [-14.22, 0.04, 55.62], [-6.8, -1.54, 55.63], [-9.72, 0.17, 55.2], [-2.3, 1.97, 55.2], [-2.61, 0.15, 55.05], [-10.04, -1.67, 55.06], [-11.5, 0.15, 54.19], [-4.07, 5.66, 54.19], [-4.25, 0.15, 53.75], [-11.68, -1.69, 53.76], [-8.49, 0.17, 53.8], [-1.06, 2.01, 53.8], [-5.92, 0.11, 52.98], [-13.35, -1.64, 52.99], [-10.79, -1.68, 52.19], [-3.36, 0.16, 52.18], [-0.18, 2.02, 52.23], [-7.6, 0.19, 52.23], [-7.78, -1.66, 51.79], [-0.35, 3.86, 51.78], [-1.81, 2.02, 50.93], [-9.23, 0.17, 50.93], [-9.56, -1.67, 50.78], [-2.13, 3.87, 50.77], [-5.06, 5.83, 50.35], [-12.49, 0.06, 50.35], [-13.9, -1.7, 50.23], [-6.48, 0.2, 50.24], [-11.07, -1.66, 49.56], [-3.64, 0.14, 49.56], [-8.6, -1.68, 48.98], [-1.17, 3.87, 48.98], [-5.77, 5.71, 48.29], [-13.19, 0.15, 48.29], [-14.61, -1.79, 48.18], [-7.19, 0.3, 48.18], [-10.11, -1.67, 47.76], [-2.69, 0.14, 47.76], [-2.99, 5.67, 47.5], [-10.42, 0.16, 47.65], [-11.89, -1.68, 46.79], [-4.36, 0.16, 46.55], [-4.65, 5.66, 46.12], [-12.05, 0.16, 46.39], [-8.99, -1.68, 46.27], [-1.42, 3.81, 46.38], [-6.41, 5.67, 45.63], [-13.7, 0.19, 45.66], [-11.1, 0.16, 44.82], [-3.98, 5.55, 44.45], [-0.48, 3.83, 44.85], [-8.02, -1.68, 44.8], [-8.11, 0.16, 44.22], [-0.72, 2.0, 44.43], [-2.03, 3.83, 43.42], [-9.51, -1.68, 43.27], [-10.06, 0.15, 43.37], [-2.43, 1.97, 43.48], [-12.83, -1.69, 42.78], [-14.24, 0.2, 43.04], [-11.39, 0.11, 42.13], [-2.04, 1.75, 41.71], [-13.94, -1.56, 41.0], [-0.54, 3.84, 41.21]], "relaxed_positions_A": [[-10.6, 1.23, 6.6], [-12.72, 0.0, 8.31], [-12.73, 2.45, 10.33], [-10.61, 1.22, 11.99], [-12.73, 0.0, 13.7], [-12.73, 2.45, 15.42], [-10.61, 1.22, 17.08], [-12.73, 0.0, 19.11], [-12.73, 2.45, 20.81], [-10.61, 1.22, 23.92], [-12.73, 0.0, 25.63], [-12.73, 2.45, 27.66], [-10.61, 1.22, 29.32], [-12.73, 0.0, 31.03], [-12.73, 2.45, 32.75], [-10.6, 1.25, 34.43], [-12.68, 0.04, 36.43], [-12.69, 2.5, 38.16], [-6.36, 1.23, 6.6], [-8.48, 0.0, 8.31], [-8.48, 2.45, 10.33], [-6.36, 1.22, 11.99], [-8.49, 0.0, 13.7], [-8.49, 2.45, 15.42], [-6.36, 1.22, 17.08], [-8.49, 0.0, 19.11], [-8.49, 2.45, 20.81], [-6.36, 1.22, 23.92], [-8.49, 0.0, 25.63], [-8.49, 2.45, 27.66], [-6.36, 1.22, 29.32], [-8.49, 0.0, 31.03], [-8.49, 2.45, 32.75], [-6.37, 1.24, 34.44], [-8.51, -0.0, 36.49], [-8.5, 2.48, 38.18], [-8.48, 4.9, 6.6], [-10.6, 3.68, 8.31], [-10.61, -1.22, 10.33], [-8.49, 4.9, 11.99], [-10.61, 3.67, 13.7], [-10.61, -1.22, 15.42], [-8.49, 4.9, 17.08], [-10.61, 3.67, 19.11], [-10.61, -1.22, 20.81], [-8.49, 4.9, 23.92], [-10.61, 3.67, 25.63], [-10.61, -1.22, 27.66], [-8.49, 4.9, 29.32], [-10.61, 3.67, 31.03], [-10.61, -1.22, 32.75], [-8.47, 4.93, 34.42], [-10.62, 3.7, 36.48], [-10.63, -1.2, 38.2], [-2.12, 1.23, 6.6], [-4.24, 0.0, 8.31], [-4.24, 2.45, 10.33], [-2.12, 1.22, 11.99], [-4.24, 0.0, 13.7], [-4.24, 2.45, 15.42], [-2.12, 1.22, 17.08], [-4.24, 0.0, 19.11], [-4.24, 2.45, 20.81], [-2.12, 1.22, 23.92], [-4.24, 0.0, 25.63], [-4.24, 2.45, 27.66], [-2.12, 1.22, 29.32], [-4.24, 0.0, 31.03], [-4.24, 2.45, 32.75], [-2.12, 1.22, 34.41], [-4.28, 0.01, 36.43], [-4.23, 2.46, 38.15], [-4.24, 4.9, 6.6], [-6.36, 3.68, 8.31], [-6.36, -1.22, 10.33], [-4.24, 4.9, 11.99], [-6.36, 3.67, 13.7], [-6.36, -1.22, 15.42], [-4.24, 4.9, 17.08], [-6.36, 3.67, 19.11], [-6.36, -1.22, 20.81], [-4.24, 4.9, 23.92], [-6.36, 3.67, 25.63], [-6.36, -1.22, 27.66], [-4.24, 4.9, 29.32], [-6.36, 3.67, 31.03], [-6.36, -1.22, 32.75], [-4.27, 4.92, 34.4], [-6.38, 3.67, 36.47], [-6.37, -1.2, 38.17], [-12.73, -2.45, 6.6], [-14.85, -3.67, 8.31], [-14.85, -1.22, 10.33], [-12.73, -2.45, 11.99], [0.0, 0.0, 13.7], [0.0, 2.45, 15.42], [-12.73, -2.45, 17.08], [0.0, 0.0, 19.11], [0.0, 2.45, 20.81], [-12.73, -2.45, 23.92], [0.0, 0.0, 25.63], [0.0, 2.45, 27.66], [-12.73, -2.45, 29.32], [0.0, 0.0, 31.03], [0.0, 2.45, 32.75], [-12.72, -2.43, 34.43], [-14.84, 3.63, 36.39], [-0.03, 2.48, 38.04], [-14.85, 1.23, 6.6], [-2.12, 3.68, 8.31], [-2.12, 6.13, 10.33], [0.0, 4.9, 11.99], [-2.12, 3.67, 13.7], [-2.12, 6.12, 15.42], [0.0, 4.9, 17.08], [-2.12, 3.67, 19.11], [-2.12, 6.12, 20.81], [0.0, 4.9, 23.92], [-2.12, 3.67, 25.63], [-2.12, 6.12, 27.66], [0.0, 4.9, 29.32], [-2.12, 3.67, 31.03], [-2.12, 6.12, 32.75], [0.0, 4.9, 34.42], [-2.15, 3.64, 36.38], [-2.13, 6.09, 38.08], [-3.94, 2.16, 64.99], [-5.37, 3.87, 65.09], [-2.49, 3.82, 64.28], [-7.86, 2.02, 63.84], [-4.91, 2.03, 63.11], [-6.41, 3.92, 63.25], [-9.22, 2.03, 62.62], [-2.02, 0.17, 62.53], [-2.25, 5.68, 62.28], [-9.76, 3.86, 62.73], [-11.17, 2.02, 61.76], [-3.69, 3.85, 61.54], [-3.91, 2.01, 61.13], [-11.26, 3.86, 61.19], [-8.23, 2.02, 61.15], [-0.45, 0.17, 61.54], [-5.61, 1.98, 60.46], [-12.87, 3.87, 60.36], [-10.29, 3.86, 59.71], [-3.08, 2.01, 59.55], [-14.64, -3.5, 59.88], [-7.21, 2.02, 59.62], [-7.37, 3.85, 59.2], [-0.05, 5.69, 59.39], [-1.41, 0.18, 58.38], [-8.83, 2.01, 58.38], [-9.16, 3.84, 58.23], [-1.73, 5.71, 58.23], [-4.66, 3.99, 57.81], [-12.09, 1.9, 57.8], [-13.5, 3.82, 57.69], [-6.08, 2.03, 57.69], [-10.67, 3.85, 57.02], [-3.24, 1.97, 57.01], [-8.2, 3.83, 56.43], [-0.77, 5.71, 56.43], [-5.37, 3.87, 55.75], [-12.79, 1.98, 55.75], [-14.21, 3.72, 55.63], [-6.79, 2.14, 55.64], [-9.71, 3.84, 55.22], [-2.29, 5.65, 55.22], [-2.6, 3.83, 55.06], [-10.03, 2.0, 55.07], [-11.49, 3.83, 54.21], [-4.06, 1.99, 54.2], [-4.24, 3.83, 53.76], [-11.67, 1.99, 53.77], [-8.48, 3.85, 53.81], [-1.05, 5.69, 53.81], [-5.91, 3.78, 52.99], [-13.34, 2.04, 53.0], [-10.78, 2.0, 52.2], [-3.35, 3.83, 52.19], [-0.17, 5.7, 52.24], [-7.59, 3.86, 52.24], [-7.77, 2.02, 51.8], [-0.34, 0.18, 51.8], [-1.8, 5.69, 50.94], [-9.23, 3.84, 50.94], [-9.56, 2.01, 50.79], [-2.12, 0.2, 50.79], [-5.05, 2.15, 50.37], [-12.48, 3.73, 50.36], [-13.89, 1.98, 50.25], [-6.47, 3.87, 50.25], [-11.06, 2.01, 49.57], [-3.64, 3.81, 49.57], [-8.59, 1.99, 48.99], [-1.16, 0.2, 48.99], [-5.76, 2.03, 48.31], [-13.18, 3.82, 48.3], [-14.61, 1.88, 48.19], [-7.18, 3.97, 48.2], [-10.1, 2.0, 47.77], [-2.68, 3.81, 47.77], [-3.03, 1.98, 47.55], [-10.4, 3.84, 47.66], [-11.88, 2.0, 46.8], [-4.45, 3.84, 46.71], [-4.64, 2.02, 46.15], [-12.04, 3.83, 46.37], [-8.98, 1.99, 46.29], [-1.27, 0.23, 46.51], [-6.4, 1.96, 45.64], [-13.63, 3.83, 45.53], [-11.02, 3.84, 44.83], [-3.94, 2.17, 44.51], [-0.52, 0.16, 44.89], [-8.01, 2.0, 44.8], [-8.09, 3.82, 44.22], [-0.81, 5.66, 44.55], [-2.27, 0.16, 43.93], [-9.53, 1.99, 43.25], [-10.03, 3.84, 43.35], [-2.43, 5.7, 43.5], [-12.87, 2.02, 42.72], [-14.38, 3.73, 42.89], [-11.38, 3.95, 42.12], [-2.0, 5.96, 41.75], [-13.95, 1.84, 40.93], [-0.59, 0.17, 41.01], [-3.94, 5.84, 64.99], [-5.37, 0.19, 65.09], [-2.49, 0.15, 64.28], [-7.86, -1.66, 63.84], [-4.91, 5.7, 63.11], [-6.41, 0.25, 63.25], [-9.22, -1.65, 62.62], [-2.02, 3.84, 62.53], [-2.25, 2.01, 62.28], [-9.76, 0.19, 62.73], [-11.17, -1.65, 61.76], [-3.69, 0.17, 61.54], [-3.91, 5.69, 61.13], [-11.26, 0.18, 61.19], [-8.23, -1.66, 61.15], [-0.45, 3.84, 61.54], [-5.61, 5.65, 60.46], [-12.87, 0.19, 60.36], [-10.29, 0.18, 59.71], [-3.08, 5.69, 59.55], [-14.64, 0.17, 59.88], [-7.21, -1.66, 59.62], [-7.37, 0.17, 59.2], [-0.05, 2.01, 59.39], [-1.41, 3.86, 58.38], [-8.83, -1.67, 58.38], [-9.16, 0.17, 58.23], [-1.73, 2.04, 58.23], [-4.66, 0.31, 57.81], [-12.09, -1.78, 57.8], [-13.5, 0.14, 57.69], [-6.08, 5.71, 57.69], [-10.67, 0.18, 57.02], [-3.24, 5.65, 57.01], [-8.2, 0.15, 56.43], [-0.77, 2.03, 56.43], [-5.37, 0.2, 55.75], [-12.79, -1.69, 55.75], [-14.21, 0.04, 55.63], [-6.79, -1.54, 55.64], [-9.71, 0.17, 55.22], [-2.29, 1.97, 55.22], [-2.6, 0.15, 55.06], [-10.03, -1.67, 55.07], [-11.49, 0.15, 54.21], [-4.06, 5.66, 54.2], [-4.24, 0.15, 53.76], [-11.67, -1.69, 53.77], [-8.48, 0.17, 53.81], [-1.05, 2.01, 53.81], [-5.91, 0.11, 52.99], [-13.34, -1.64, 53.0], [-10.78, -1.68, 52.2], [-3.35, 0.16, 52.19], [-0.17, 2.02, 52.24], [-7.59, 0.19, 52.24], [-7.77, -1.66, 51.8], [-0.34, 3.86, 51.8], [-1.8, 2.02, 50.94], [-9.23, 0.17, 50.94], [-9.56, -1.67, 50.79], [-2.12, 3.87, 50.79], [-5.05, 5.83, 50.37], [-12.48, 0.06, 50.36], [-13.89, -1.7, 50.25], [-6.47, 0.2, 50.25], [-11.06, -1.66, 49.57], [-3.64, 0.14, 49.57], [-8.59, -1.68, 48.99], [-1.16, 3.87, 48.99], [-5.76, 5.71, 48.31], [-13.18, 0.15, 48.3], [-14.61, -1.8, 48.19], [-7.18, 0.3, 48.2], [-10.1, -1.67, 47.77], [-2.68, 0.14, 47.77], [-2.96, 5.67, 47.5], [-10.42, 0.16, 47.66], [-11.88, -1.68, 46.8], [-4.36, 0.15, 46.57], [-4.64, 5.66, 46.14], [-12.05, 0.16, 46.4], [-8.98, -1.68, 46.29], [-1.43, 3.75, 46.39], [-6.4, 5.67, 45.63], [-13.7, 0.19, 45.68], [-11.08, 0.15, 44.84], [-3.97, 5.51, 44.48], [-0.48, 3.82, 44.86], [-8.02, -1.68, 44.8], [-8.1, 0.16, 44.23], [-0.7, 1.99, 44.39], [-2.0, 3.83, 43.36], [-9.47, -1.68, 43.29], [-10.04, 0.15, 43.38], [-2.42, 1.97, 43.47], [-12.82, -1.67, 42.83], [-14.23, 0.25, 43.07], [-11.39, 0.05, 42.16], [-2.05, 1.7, 41.71], [-13.97, -1.55, 41.08], [-0.55, 3.85, 41.25]], "largest_force_eV_per_A": 0.061}, "notes_on_the_results": {"warnings": ["Bi₂Ti₄O₁₁'s bare levels, and so the dipole, are those of its partly filled plane, and may be far from a real surface's. So may the line-up, where the crystals hardly bond."]}, "run_times": ["structure search with the learned potential PET-MAD and D3 (330 atoms): 800 s on 16 vCPUs (AMD EPYC).", "r²SCAN+rVV10 potentials and edges of a bulk crystal in our DFT code, 2 runs (9 to 34 atoms): 9 to 15 s each on 16 vCPUs (AMD EPYC).", "HSE06 band edges of a bulk crystal in our DFT code (9 atoms): 17 s on 16 vCPUs (AMD EPYC).", "HSE06 band edges of a bulk crystal in our DFT code (34 atoms): 14 s on 60 vCPUs (AMD EPYC).", "r²SCAN+rVV10 relaxation of a slab in our DFT code (330 atoms): 1,195 s on 60 vCPUs (Intel Xeon).", "r²SCAN+rVV10 single point of a slab in our DFT code (330 atoms): 1,141 s on 60 vCPUs (Intel Xeon).", "r²SCAN+rVV10 relaxation of a slab in our DFT code, 2 runs (126 to 204 atoms): 102 to 243 s each on 16 vCPUs (Intel Xeon).", "r²SCAN+rVV10 single point of a slab in our DFT code, 2 runs (126 to 204 atoms): 89 to 466 s each on 16 vCPUs (AMD EPYC, Intel Xeon).", "r²SCAN+rVV10 relaxation of a slab in our DFT code, with no result as it stopped with an error, 2 runs: 677 to 1,190 s each on 16 vCPUs (Intel Xeon)."]}